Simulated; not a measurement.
{"formula": "RuRh5Al6", "space_group": "Immm", "property": "Bader charges", "method": {"name": "r²SCAN, with Bader's analysis of the density", "program": "our DFT code", "known_error": "In our tests on over 100 crystals, our DFT code's and VASP's mean charges of an element differed by 0.01 e in the median, and by about 0.3 e at most, in perchlorates, where our DFT code's match a calculation with all the electrons."}, "notes": ["Sites are numbered by element in the order of the structure's list, and are given only where an element's atoms differ by 0.05 e or more.", "A Bader charge is not an oxidation state: in a salt it's usually smaller, and in an alloy it also counts how the atoms share the space.", "Our own script averages the atoms' charges, and gives any maximum of the density on a bond between two like atoms of a non-metal or metalloid to those atoms.", "Electrons between the atoms, as in an electride, count as an atom's unless the density has a maximum there."], "values": {"mean_charges_e": {"Ru": -2.31, "Rh": -2.06, "Al": 2.1}, "charges_of_unlike_sites_e": {"Rh1": -2.1, "Rh2": -2.01, "Rh3": -2.08}, "mean_basin_volumes_Å3": {"Ru": 22.3, "Rh": 21.2, "Al": 4.9}}, "structure": {"cell": {"a": 4.206, "b": 5.958, "c": 12.613}, "sites": [["Ru", "2a", 0, 0, 0], ["Rh", "2d", 0.5, 0, 0.5], ["Rh", "4i", 0, 0, 0.3333], ["Rh", "4j", 0.5, 0, 0.1692], ["Al", "4h", 0, 0.2536, 0.5], ["Al", "8l", 0, 0.2481, 0.1652]], "relaxed_in": "r²SCAN", "starting_structure": "a guess, made by putting other elements into another crystal's structure, and relaxing or resizing it with learned potentials"}, "ground_state": {"method": "r²SCAN", "program": "our DFT code", "energy_above_hull_meV_per_atom": 0, "magnetic_order": "none"}, "run_times": {"this_property": ["Our DFT code, r²SCAN single point with Bader charges (12 atoms, 540 k-points): 33 s on 4 vCPUs (AMD EPYC)."]}}